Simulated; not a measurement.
{"material": "Pnma CaMnO₃(010) on I4₁/amd TiO₂(112)", "family": "junctions of semiconductors and insulators", "design": {"substrate": "TiO2 I4_1/amd", "film": "CaMnO3", "fit": 1}, "method": "One abrupt interface between two stoichiometric slabs in vacuum, at 0 K, with the film strained to the substrate. Indices are on the axes of each space group's standard setting. Each crystal was relaxed beforehand in r²SCAN+rVV10 in VASP. The learned potential PET-MAD ranked its faces and endings, and with D3 chose the arrangement, and but for magnetic metals and some other magnets set the film's thinning and inner displacements and each slab's far face, which DFT holds as they are. r²SCAN+rVV10 in our DFT code (PAW, 480 eV, dipole correction) relaxed up to 6 Å on each side of the interface, and the same atoms of each slab alone, for up to three pairs of endings. The values are those of the pair with the highest work of separation less the cost of its two cuts, which is the potential's less what the bare slabs gain in DFT. Band edges are those of the unstrained bulk crystals in HSE06, plus any spin–orbit shift from r²SCAN in VASP, lined up by the atoms' potentials in each slab's middle, and followed to the interface along any field there.", "check_against_measurements": {"summary": "The valence offsets were compared with published measurements on 103 pairs, whatever face was measured, and the conduction offsets on 40, many of them derived from measured gaps. They were 0.91 and 0.93 eV off (root mean square). Half of the valence offsets were within 0.38 eV, but 19 missed by over 1 eV, and the worst by 3.9 eV. Sorted afterwards, those with a face that is said to be made neutral by a partly filled plane, or with a warning of a field, did no better than predicting no change, and those with a gap of over 6 eV were about 1.2 eV off. The work and the dipole are unchecked. About a fifth of the library was added after this comparison: most of its magnets, ordered alloys and semimetals, every crystal of over 24 atoms, and those with Pr, Nd or a noble gas.", "properties": {"valence offset": {"bar": "missed, with a mean error in a change of 0.92 eV, against a bar of 0.35 and 1.76 for predicting no change", "least_change_taken_as_resolved": "0.95 eV"}, "conduction offset": {"bar": "missed, with a mean error in a change of 0.70 eV, against a bar of 0.35 and 1.42 for predicting no change", "least_change_taken_as_resolved": "0.95 eV"}}}, "known_limit": "Our DFT code often warns that a k-mesh, which is shifted off Γ, lacks the crystal's symmetry. For 107 bulk crystals with that warning, the HSE06 gaps were within 0.1 eV of VASP's. Its effect on the slabs is untested.", "warnings": ["Real CaMnO₃ has another antiferromagnetic order than this one.", "HSE06 can miss a magnet's gap by over 1 eV. It makes those of iron(III)'s and chromium(III)'s oxides too wide, and those of manganese(II)'s compounds too narrow.", "Nothing tests how far the two crystals would react in time, or whether this interface could be grown. Other faces, endings or oxygen contents can give very different values."], "caution": "Some of these results are doubtful; see the notes after them.", "substrate": {"formula": "TiO2", "space_group": "I4_1/amd", "lattice_lengths_A": [3.785, 3.785, 9.516], "face": "(112)", "cells_in_the_ending": 1, "outer_planes_before_relaxing": "O₂, Ti₂ at 1.0 Å, O₂ at 1.9 Å, O₂ at 2.3 Å", "on_the_relaxed_bare_face": "each element's outermost atom lies at a depth of 0.0 Å for O and 1.0 Å for Ti", "hse06_gap_eV": 3.59, "r2scan_rvv10_gap_without_spin_orbit_coupling_eV": 2.48, "spin_orbit_coupling_included": false, "bare_ionisation_energy_eV": 8.77, "bare_electron_affinity_eV": 5.18}, "film": {"formula": "CaMnO3", "space_group": "Pnma", "lattice_lengths_A": [5.281, 7.41, 5.243], "face": "(010)", "cells_in_the_ending": 1, "outer_planes_before_relaxing": "Mn₂O₂, O₂ at 0.5 Å, Ca₂O₂ at 2.1 Å", "on_the_relaxed_bare_face": "each element's outermost atom lies at a depth of 0.0 Å for O, 0.3 Å for Mn and 1.9 Å for Ca", "space_group_note": "The group is that without the spins. The cell was relaxed in a magnetic order of lower symmetry.", "note": "The lattice lengths are the unstrained crystal's, and the bare levels the strained film's.", "hse06_gap_eV": 1.91, "r2scan_rvv10_gap_without_spin_orbit_coupling_eV": 1.12, "spin_orbit_coupling_included": false, "bare_ionisation_energy_eV": 8.29, "bare_electron_affinity_eV": 6.38}, "fit": "1 cell of CaMnO₃(010) on 1 of TiO₂(112), with [001] along [1-10], in 29.2 Å² and 108 atoms; the film is strained by +3.4% and +2.1% in the plane and −1.8% along its normal", "values": {"valence_offset_eV": 0.37, "conduction_offset_eV": -1.31, "work_of_separation_J_per_m2": 1.94, "shortest_distance_across_A": 1.81, "interface_dipole_eV": -0.1, "alignment": "straddling (type I), with the lower conduction edge in CaMnO₃ and the higher valence edge in CaMnO₃"}, "standard_errors": {}, "definitions": {"valence_offset_eV": "The film's valence edge less the substrate's.", "conduction_offset_eV": "The film's conduction edge less the substrate's.", "work_of_separation_J_per_m2": "The energy to part the interface into two relaxed slabs, with the film still strained.", "shortest_distance_across_A": "The shortest distance between an atom of the substrate and one of the film.", "interface_dipole_eV": "How far joining raises the film's levels against the substrate's, from where a common vacuum level puts them."}, "search": ["the learned potential PET-MAD, with D3's dispersion, relaxed 32 placings of 2 pairs of endings, and has a work of separation of 1.74 J/m² for this one", "TiO₂ ends, before relaxing and in one cell of its face, in O₂, Ti₂ at 1.0 Å, O₂ at 1.9 Å, O₂ at 2.3 Å", "CaMnO₃ ends, before relaxing and in one cell of its face, in Mn₂O₂, O₂ at 0.5 Å, Ca₂O₂ at 2.1 Å", "the potential has no spin, and was given Ge in place of Mn"], "other_endings": ["in the same DFT with CaMnO₃ ending in Ca₂O₂, Mn₂O₂ at 1.7 Å, O₂ at 2.1 Å, which ranks 1.13 J/m² behind: valence offset +0.01 eV, conduction offset −1.67 eV, dipole −3.61 eV and work of separation 1.28 J/m², with a bare ionisation energy of 5.15 eV for CaMnO₃ and Ca–O nearest across (its joined cell's furthest atom, of O, moved 0.33 Å; less sure, for a field in a slab, next to no gap in the joined cell and states deep in a bare slab's gap)"], "bonding": "shortest distance across 1.81 Å (Mn–O, the film's atom first); contacts within 1.17 times their covalent radii and 0.7 Å of both atoms' shortest: Mn–O 6.8 per nm² at 1.81 Å, O–Ti 6.8 per nm² at 1.96 Å", "magnetism": ["bulk CaMnO₃ is antiferromagnetic, with 2.7 µB on Mn, which came lowest from 4 collinear starts in VASP's r²SCAN before it was relaxed, by 2 meV for each magnetic atom; longer and non-collinear orders weren't tried, and the real crystal's may differ", "in our DFT code's spheres, which differ from VASP's, its magnetic atoms nearest the interface have 2.4 µB on Mn, against 2.3 µB on Mn at the bare face; inside the slab they have 2.4 µB on Mn", "CaMnO₃'s cells are counted as magnetic ones, and its slab's moments needn't cancel", "with spins started as in the bulk, the joined cell has 0.0 µB, and its parts −0.1"], "moments_of_the_structures_atoms_bohr_magnetons": [0.0, 0.0, -0.0, -0.0, 0.0, 0.0, 0.0, 0.0, -0.0, -0.0, 0.0, 0.0, 0.0, 0.0, -0.0, -0.0, 0.0, 0.0, 0.0, 0.0, -0.0, -0.0, 0.0, 0.0, 0.0, 0.0, 0.0, 0.0, 0.0, 0.0, 0.0, -0.0, 0.0, 0.0, 0.0, 0.0, -0.0, -0.0, 0.0, 0.0, -0.0, -0.0, -0.0, -0.0, 0.02, 0.02, 0.02, 0.02, -0.0, -0.0, -0.06, -0.06, -0.02, -0.02, -2.42, -2.42, -0.0, -0.0, 0.0, 0.0, -0.01, -0.01, 0.02, 0.02, 2.44, 2.44, 0.02, 0.02, -0.0, -0.0, 0.0, 0.0, -0.02, -0.02, -2.44, -2.44, -0.02, -0.02, 0.0, 0.0, -0.0, 0.0, 0.02, 0.02, 2.44, 2.44, 0.02, 0.02, -0.0, -0.0, 0.0, 0.0, -0.03, -0.03, -2.41, -2.41, -0.03, -0.03, -0.0, -0.0, 0.01, 0.01, 0.05, 0.05, 2.42, 2.42, -0.04, -0.04], "structure": {"cell_A": [[5.353, 0.0, 0.0], [0.0, 5.459, 0.0], [0.0, 0.0, 53.76]], "symbols": "O O Ti Ti O O O O Ti Ti O O O O Ti Ti O O O O Ti Ti O O O O Ti Ti O O O O Ti Ti O O O O Ti Ti O O O O Ti Ti O O Ca Ca O O O O Mn Mn O O Ca Ca O O O O Mn Mn O O Ca Ca O O O O Mn Mn O O Ca Ca O O O O Mn Mn O O Ca Ca O O O O Mn Mn O O Ca Ca O O O O Mn Mn O O", "substrate_atoms": 48, "positions_from_the_learned_potential_A": [[4.09, 4.95, 7.13], [5.28, 2.22, 7.13], [4.23, 1.0, 8.12], [5.14, 3.73, 8.12], [0.07, 0.15, 9.11], [3.95, 2.88, 9.11], [1.33, 3.52, 9.37], [2.68, 0.79, 9.37], [1.42, 5.18, 10.4], [2.59, 2.45, 10.4], [2.69, 4.19, 11.37], [1.33, 1.46, 11.36], [3.99, 2.12, 11.75], [0.02, 4.85, 11.75], [4.01, 3.83, 12.71], [5.35, 1.1, 12.71], [5.35, 2.83, 13.68], [4.01, 0.1, 13.68], [1.34, 0.79, 14.07], [2.68, 3.52, 14.07], [1.34, 2.52, 15.04], [2.68, 5.25, 15.04], [2.68, 1.52, 16.02], [1.34, 4.25, 16.02], [4.01, 4.94, 16.4], [5.35, 2.21, 16.4], [4.01, 1.21, 17.38], [5.35, 3.94, 17.38], [5.35, 0.21, 18.35], [4.01, 2.94, 18.35], [1.34, 3.62, 18.74], [2.68, 0.9, 18.74], [1.34, 5.35, 19.71], [2.68, 2.62, 19.71], [2.68, 4.33, 20.69], [1.34, 1.6, 20.69], [4.0, 2.29, 21.05], [0.02, 5.02, 21.05], [4.09, 4.08, 22.02], [5.28, 1.35, 22.02], [0.02, 3.01, 22.94], [4.0, 0.28, 22.94], [1.29, 1.1, 23.49], [2.73, 3.83, 23.48], [1.51, 2.82, 24.36], [2.51, 0.1, 24.36], [3.32, 1.76, 24.82], [0.7, 4.49, 24.83], [0.59, 2.09, 46.43], [3.43, 4.82, 46.43], [0.38, 4.5, 46.63], [3.63, 1.78, 46.63], [1.81, 0.69, 45.04], [2.2, 3.41, 45.04], [0.68, 4.6, 44.82], [3.34, 1.87, 44.82], [4.87, 3.04, 44.53], [4.5, 0.31, 44.53], [0.64, 1.65, 42.95], [3.38, 4.38, 42.95], [1.05, 4.68, 42.97], [2.96, 1.95, 42.97], [4.5, 0.34, 41.42], [4.86, 3.07, 41.42], [3.35, 1.85, 41.15], [0.67, 4.58, 41.15], [2.19, 3.36, 40.87], [1.83, 0.64, 40.87], [0.71, 2.03, 39.33], [3.31, 4.76, 39.33], [0.28, 4.47, 39.33], [3.73, 1.75, 39.33], [1.83, 0.64, 37.79], [2.19, 3.36, 37.79], [0.67, 4.58, 37.51], [3.34, 1.85, 37.51], [4.86, 3.07, 37.23], [4.5, 0.34, 37.23], [0.63, 1.67, 35.69], [3.38, 4.4, 35.69], [1.06, 4.69, 35.69], [2.96, 1.96, 35.69], [4.5, 0.34, 34.15], [4.86, 3.07, 34.15], [3.35, 1.85, 33.87], [0.67, 4.58, 33.87], [2.19, 3.36, 33.6], [1.83, 0.64, 33.6], [0.71, 2.03, 32.06], [3.31, 4.76, 32.06], [0.28, 4.47, 32.06], [3.73, 1.75, 32.06], [1.9, 0.58, 30.5], [2.11, 3.31, 30.5], [0.66, 4.61, 30.23], [3.35, 1.88, 30.23], [4.76, 3.12, 29.97], [4.6, 0.39, 29.97], [0.65, 1.92, 28.4], [3.36, 4.65, 28.4], [1.05, 4.5, 28.4], [2.96, 1.77, 28.4], [4.84, 0.58, 26.9], [4.52, 3.31, 26.9], [3.43, 1.84, 26.62], [0.58, 4.57, 26.62], [1.74, 2.85, 26.32], [2.28, 0.12, 26.32]], "relaxed_positions_A": [[4.09, 4.95, 7.13], [5.28, 2.22, 7.13], [4.23, 1.0, 8.12], [5.14, 3.73, 8.12], [0.07, 0.15, 9.11], [3.95, 2.88, 9.11], [1.33, 3.52, 9.37], [2.68, 0.79, 9.37], [1.42, 5.18, 10.4], [2.59, 2.45, 10.4], [2.69, 4.19, 11.37], [1.33, 1.46, 11.36], [3.99, 2.12, 11.75], [0.02, 4.85, 11.75], [4.01, 3.83, 12.71], [5.35, 1.1, 12.71], [5.35, 2.83, 13.68], [4.01, 0.1, 13.68], [1.34, 0.79, 14.07], [2.68, 3.52, 14.07], [1.34, 2.52, 15.04], [2.68, 5.25, 15.04], [2.68, 1.52, 16.02], [1.34, 4.25, 16.02], [4.01, 4.94, 16.4], [5.35, 2.21, 16.4], [4.01, 1.21, 17.38], [5.35, 3.94, 17.38], [5.35, 0.21, 18.35], [4.01, 2.94, 18.35], [1.34, 3.62, 18.74], [2.68, 0.9, 18.74], [1.34, 5.35, 19.71], [2.68, 2.62, 19.71], [2.67, 4.34, 20.69], [1.34, 1.61, 20.69], [4.0, 2.29, 21.05], [0.02, 5.02, 21.05], [4.08, 4.09, 22.02], [5.29, 1.37, 22.02], [0.0, 3.02, 22.96], [4.01, 0.29, 22.96], [1.3, 1.11, 23.47], [2.72, 3.84, 23.47], [1.5, 2.84, 24.36], [2.52, 0.11, 24.36], [3.32, 1.78, 24.8], [0.7, 4.51, 24.8], [0.59, 2.12, 46.44], [3.43, 4.84, 46.44], [0.38, 4.53, 46.63], [3.63, 1.8, 46.63], [1.82, 0.71, 45.04], [2.2, 3.43, 45.04], [0.68, 4.62, 44.82], [3.34, 1.89, 44.83], [4.87, 3.06, 44.53], [4.5, 0.33, 44.53], [0.64, 1.67, 42.95], [3.38, 4.4, 42.95], [1.05, 4.7, 42.97], [2.96, 1.97, 42.97], [4.5, 0.36, 41.42], [4.87, 3.09, 41.43], [3.35, 1.87, 41.15], [0.67, 4.6, 41.15], [2.19, 3.39, 40.87], [1.83, 0.66, 40.87], [0.71, 2.05, 39.33], [3.31, 4.78, 39.33], [0.28, 4.5, 39.33], [3.73, 1.77, 39.33], [1.83, 0.66, 37.79], [2.19, 3.39, 37.79], [0.67, 4.6, 37.51], [3.35, 1.87, 37.51], [4.86, 3.09, 37.24], [4.5, 0.36, 37.24], [0.63, 1.7, 35.69], [3.38, 4.42, 35.69], [1.06, 4.71, 35.69], [2.96, 1.98, 35.69], [4.5, 0.36, 34.15], [4.87, 3.09, 34.15], [3.35, 1.87, 33.88], [0.67, 4.6, 33.88], [2.19, 3.39, 33.6], [1.83, 0.66, 33.6], [0.71, 2.05, 32.06], [3.31, 4.78, 32.06], [0.28, 4.5, 32.06], [3.73, 1.77, 32.06], [1.87, 0.61, 30.53], [2.15, 3.33, 30.53], [0.67, 4.62, 30.24], [3.35, 1.89, 30.24], [4.78, 3.1, 29.96], [4.59, 0.37, 29.96], [0.64, 1.87, 28.42], [3.37, 4.6, 28.42], [1.05, 4.53, 28.43], [2.96, 1.8, 28.42], [4.85, 0.56, 26.9], [4.53, 3.29, 26.9], [3.41, 1.78, 26.61], [0.61, 4.51, 26.61], [1.7, 2.85, 26.3], [2.32, 0.12, 26.3]], "largest_force_eV_per_A": 0.068}, "notes_on_the_results": {"warnings": ["Alone, the slab of CaMnO₃ carries a field, by which its bare levels were moved 0.19 eV.", "Alone, the slab of CaMnO₃ has states deep in its gap, as a face that isn't fully reconstructed does. Its bare levels, the dipole and the work may therefore be far from a real surface's, and so may the line-up where the crystals hardly bond."]}, "run_times": ["structure search with the learned potential PET-MAD and D3 (108 atoms): 323 s on 16 vCPUs (AMD EPYC).", "r²SCAN+rVV10 potentials and edges of a bulk crystal in our DFT code, 2 runs (6 to 20 atoms): 7 to 11 s each on 16 vCPUs (AMD EPYC, Intel Xeon).", "HSE06 band edges of a bulk crystal in our DFT code, 2 runs (6 to 20 atoms): 8 to 27 s each on 16 vCPUs (AMD EPYC).", "r²SCAN+rVV10 relaxation of a slab in our DFT code, 5 runs (48 to 108 atoms): 39 to 1,155 s each on 16 vCPUs (AMD EPYC, Intel Xeon).", "r²SCAN+rVV10 single point of a slab in our DFT code, 5 runs (48 to 108 atoms): 13 to 357 s each on 16 vCPUs (AMD EPYC, Intel Xeon)."]}